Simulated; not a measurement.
{"formula": "Ga4Te3", "space_group": "Pnnm", "property": "effective masses", "method": {"name": "r²SCAN+rVV10 without spin–orbit coupling or phonons, as the bare bands' conductivity masses, averaged over each edge's carriers at 300 K", "program": "The DFT code and BoltzTraP2 26.3.1", "known_error": "In our tests against HSE06 with spin–orbit coupling, r²SCAN's mean masses were 8% off for the electrons of 12 semiconductors and 13% off for the holes of nine, which were mostly too light."}, "notes": ["A carrier's mass is the harmonic mean over directions.", "The distance to the next band is the least at one k-point, among the states within 0.1 eV of the edge.", "Spin–orbit coupling on its heavy atoms can change the masses markedly."], "caution": "The crystal's structure or ground state is in some doubt; see the notes after the results.", "structure": {"cell": {"a": 11.949, "b": 14.713, "c": 4.203}, "sites": [["Ga", "4g", 0.0338, 0.1909, 0], ["Ga", "4g", 0.112, 0.4331, 0], ["Ga", "4g", 0.1454, 0.0508, 0], ["Ga", "4g", 0.1428, 0.7193, 0], ["Te", "4g", 0.3564, 0.4383, 0], ["Te", "4g", 0.3623, 0.1027, 0], ["Te", "4g", 0.3535, 0.7794, 0]], "relaxed_in": "r²SCAN+rVV10", "starting_structure": "a guess, made by putting other elements into another crystal's structure, and relaxing or resizing it with learned potentials"}, "values": {"electron_mass_mₑ": 0.26, "electron_masses_by_direction_mₑ": {"along a": 0.16, "along b": 0.33, "along c": 0.39}, "electron_density_of_states_mass_mₑ": 0.39, "effective_density_of_conduction_states_at_300_K_per_cm3": 6.1e+18, "conduction_bottom_at": "Γ", "distance_to_the_next_conduction_band_eV": 0.13, "hole_mass_mₑ": 0.22, "hole_masses_by_direction_mₑ": {"along b": 0.11, "along c": 0.27, "along a": 1.2}, "hole_density_of_states_mass_mₑ": 0.38, "effective_density_of_valence_states_at_300_K_per_cm3": 5.9e+18, "valence_top_at": "Γ", "distance_to_the_next_valence_band_eV": 0.22}, "ground_state": {"method": "r²SCAN+rVV10", "program": "dft", "energy_above_hull_meV_per_atom": 85, "magnetic_order": "none"}, "notes_on_the_results": {"notes": ["The remaining notes are on the crystal's structure and ground state.", "The ground state's band edges weren't searched for again with spin–orbit coupling, so its gap with that may be too wide.", "In r²SCAN+rVV10, a gap as narrow as this crystal's is often half the real one, or less."]}, "run_times": {"this_property": ["r²SCAN+rVV10 single point with band energies, 7 runs (28 atoms, 40 k-points): from 12 s (bands at 1 k-point) to 3.3 min (bands at 320 k-points) on 16 vCPUs (AMD EPYC), summing to 9.4 min.", "BoltzTraP2, band interpolation and Boltzmann transport (28 atoms, 7 bands, 633 irreducible k-points): 12 s on 4 vCPUs (AMD EPYC).", "Together these used 2.5 vCPU-hours."]}}